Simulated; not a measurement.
{"property": "nucleation of a metal on a surface: a small cluster, flat against heaped", "metal": "Ta", "atoms": 2, "substrate": "Cu(100)", "series": ["Ta clusters on Cu(100), by the number of atoms", "Clusters of 2 atoms on Cu(100), by the metal", "Clusters of 2 Ta atoms, by the substrate"], "slab": "The slab was cut from the bulk crystal, and its lowest 32 atoms are held. Its cell has 80 atoms.", "method": "Plane-wave PAW DFT, with a dipole correction, a 3×3 k-mesh and 0.15 eV of Gaussian smearing, from which the energies are extrapolated to none. r²SCAN+rVV10 (cutoff 450 eV) chose the structures. RPBE (420 eV) and PBEsol (420 eV) relaxed those again wherever they give a value, with no wider search. Each of these has its own lattice constant. In the DFT code each final energy had a search for lower electronic states with collinear spins, which doesn't try every magnetic order. There is no spin–orbit, zero-point or thermal term, and no vibrations were calculated. The free atom is in each method's lowest state, which needn't be the real atom's.", "search": "The learned potentials PET-MAD-S v1.6.0 and PET-OMat-S v1.0.0 (with D3) relaxed 200 random, grown and altered starts, and any that split or came within 4.3 Å of its periodic image was dropped. r²SCAN+rVV10 at 450 eV on a 2×2 k-mesh shifted off Γ began to relax 3 of their low structures, and went on with 1, of which 1 had the full settings. A potential also chose some of the relaxations' steps, but every structure here ends on DFT's own forces (at most 0.06 eV/Å, or 0.08 in the other relaxed methods).", "definitions": "A cluster is heaped if an atom sits on top of others, or stands over 1.2 Å above one and clearly further from the slab, so an upright one counts. Any other is called flat, and can be tilted, puckered or even three-dimensional. Either may be a saddle. One under which a bond of the slab has parted counts apart, as reacted. Reactions, alloying and defects weren't searched for. But for their difference, the energies are of the lower of flat and heaped, and a positive binding is a gain.", "known_errors": "This method missed our own marks against measurements. In r²SCAN+rVV10, dimers' binding on metals had a median error of 47% (0.09 eV; always guessing the measured median gives 34%), too strong in 6 of 14, with the right sign in 10 of 11 changes over 0.1 eV. Lone atoms' binding, nearly all on metals, had a median error of 26% (0.53 eV; always guessing the measured median gives 15%), too strong in 21 of 26, with the right sign in 48 of 62 changes over 0.1 eV. Whether the flat cluster of six is the lower gave the observed wetting in 50 of 59 pairs, and wrongly said 'wets' in 9 and 'does not wet' in 0, while guessing that metals alone are wetted gets 50. No nitride, silica or passivated face was among these. A search of twice the effort from another seed, on 25 random pairs of this sort, ended over 0.1 eV lower for 8 of 129 structures and as much higher for 1 (by at most 1.2 eV, or 11% of that one's binding against free atoms). It found 6 forms that the first hadn't, and missed 3. With a denser mesh (and a metal one layer thicker) or a wider sheet, the binding per atom of 12 clusters of four against free atoms moved by at most 0.09 eV (2%). Heaped less flat moved by at most 0.11 eV (10% of its mean size), but for one case whose new search missed the lowest heap, by 2.0 eV.", "energies_eV": {"binding per atom, against lone adatoms": {"r²SCAN+rVV10": 1.08, "RPBE": 1.12, "PBEsol": 1.1}, "binding of the last atom, against a lone adatom": {"r²SCAN+rVV10": 2.16, "RPBE": 2.24, "PBEsol": 2.2}, "energy per atom over the bulk metal": {"r²SCAN+rVV10": 2.63, "RPBE": 2.54, "PBEsol": 2.57}, "binding per atom, against free atoms": {"r²SCAN+rVV10": 5.68, "RPBE": 4.94, "PBEsol": 6.36}}, "agreement_on_the_sign": {"binding per atom, against lone adatoms": "all 3 methods agree"}, "forms_not_found": {"heaped": "Of the heaped structures that r²SCAN+rVV10 followed, 1 became flat."}, "structures_in_r²SCAN+rVV10": {"surface_cell_ang": [[10.07, 0.0], [0.0, 10.07]], "flat": {"shape": "a line", "raised_atoms": 0, "distances_between_neighbours_ang": [2.33], "each_atom's_nearest_in_the_slab_ang": ["Cu 2.55, Cu 2.56, Cu 2.58, Cu 2.60", "Cu 2.55, Cu 2.55, Cu 2.59, Cu 2.60"], "heights_over_the_clean_slab's_highest_atom_but_H_ang": [1.81, 1.81], "largest_move_of_a_slab_atom_but_H_ang": 0.15, "bader_charge_e": 0.95, "atoms'_Hirshfeld_moments_muB": [0.0, 0.0], "moment_of_the_cell_muB": 0.0, "work_function_eV": 3.86, "binding_within_the_cluster_lifted_off_and_frozen_eV": 3.89, "binding_of_that_frozen_cluster_to_the_slab_eV": 7.47, "distance_to_its_periodic_image_ang": 7.7, "atoms_from_its_middle_ang": ["Ta 0.00 1.17 0.00", "Ta -0.01 -1.17 0.00"], "nearest_slab_atoms_ang": ["Cu 1.38 -0.01 -1.80", "Cu -1.42 0.00 -1.77", "Cu 1.27 2.55 -1.78", "Cu 1.27 -2.56 -1.78", "Cu -1.31 2.54 -1.77", "Cu -1.31 -2.55 -1.77"]}}, "lone_adatom": {"binding_against_the_free_atom_eV": {"r²SCAN+rVV10": 4.6, "RPBE": 3.81, "PBEsol": 5.26}, "in_r²SCAN+rVV10": {"each_atom's_nearest_in_the_slab_ang": ["Cu 2.45, Cu 2.45, Cu 2.45, Cu 2.45"], "heights_over_the_clean_slab's_highest_atom_but_H_ang": [1.65], "largest_move_of_a_slab_atom_but_H_ang": 0.08, "bader_charge_e": 0.67, "atoms'_Hirshfeld_moments_muB": [1.3], "moment_of_the_cell_muB": 1.7, "work_function_eV": 3.97}}, "free_atom's_unpaired_electrons": {"r²SCAN+rVV10": 3.0, "RPBE": 3.0, "PBEsol": 3.0}, "bulk_metal_cohesive_energy_eV": {"r²SCAN+rVV10": 8.31, "RPBE": 7.48, "PBEsol": 8.93}, "clean_slab_in_r²SCAN+rVV10": {"work_function_eV": 4.6}, "run_times": ["search for a cluster's structures on the learned potential PET-MAD-S v1.6.0, 2 runs (81 to 82 atoms): 128 to 279 s each on 8 vCPUs (AMD EPYC, Intel Xeon).", "search for a cluster's structures on the learned potential PET-OMat-S v1.0.0, 2 runs (81 to 82 atoms): 138 to 223 s each on 8 vCPUs (AMD EPYC, Intel Xeon).", "r²SCAN+rVV10 points of a first look at a cluster (first steps chosen on PET-MAD-S v1.6.0, corrected to them), in the DFT code, 2 runs (81 to 82 atoms): 112 to 162 s each on 8 vCPUs (AMD EPYC, AMD EPYC 9755).", "r²SCAN+rVV10 points of a first look at a cluster (first steps chosen on PET-OMat-S v1.0.0, corrected to them), in the DFT code, 3 runs (81 to 82 atoms): 85 to 182 s each on 8 vCPUs (AMD EPYC, AMD EPYC 9755).", "r²SCAN+rVV10 points that relax a cluster (first steps chosen on PET-OMat-S v1.0.0, corrected to them), in the DFT code (82 atoms): 279 s on 8 vCPUs (Intel Xeon).", "r²SCAN+rVV10 points that relax a cluster, with the search for lower states (first steps chosen on PET-OMat-S v1.0.0, corrected to them), in the DFT code (82 atoms): 1,198 s on 16 vCPUs (Intel Xeon).", "RPBE points that relax a cluster, with the search for lower states (first steps chosen on PET-OMat-S v1.0.0, corrected to them), in the DFT code (82 atoms): 743 s on 16 vCPUs (Intel Xeon 6975P-C).", "PBEsol points that relax a cluster, with the search for lower states (first steps chosen on PET-OMat-S v1.0.0, corrected to them), in the DFT code (82 atoms): 765 s on 16 vCPUs (Intel Xeon).", "r²SCAN+rVV10 single points of a cluster lifted off its slab, with the search for lower states, in the DFT code (2 atoms): 131 s on 8 vCPUs (AMD EPYC 9755).", "r²SCAN+rVV10 relaxation of a bulk metal in the DFT code, 2 runs (1 atoms): 8 to 12 s each on 8 vCPUs (AMD EPYC).", "r²SCAN+rVV10 relaxation of a clean slab (80 atoms): 418 s on 16 vCPUs (AMD EPYC).", "test of whether clusters break a slab's bonds, on the learned potential PET-MAD-S v1.6.0 (84 atoms): 170 s on 4 vCPUs (AMD EPYC).", "test of whether clusters break a slab's bonds, on the learned potential PET-OMat-S v1.0.0 (84 atoms): 106 s on 4 vCPUs (AMD EPYC).", "r²SCAN+rVV10 points that relax a cluster, with the search for lower states (first steps chosen on PET-MAD-S v1.6.0, corrected to them), in the DFT code (81 atoms): 956 s on 16 vCPUs (AMD EPYC).", "RPBE relaxation of a bulk metal in the DFT code, 2 runs (1 atoms): 6 to 9 s each on 8 vCPUs (AMD EPYC).", "RPBE relaxation of a clean slab, 2 runs (80 atoms): 22 to 231 s each on 16 vCPUs (AMD EPYC).", "RPBE points that relax a cluster, with the search for lower states (first steps chosen on PET-MAD-S v1.6.0, corrected to them), in the DFT code (81 atoms): 376 s on 16 vCPUs (Intel Xeon).", "PBEsol relaxation of a bulk metal in the DFT code, 2 runs (1 atoms): 7 to 8 s each on 8 vCPUs (AMD EPYC).", "PBEsol relaxation of a clean slab, 2 runs (80 atoms): 21 to 212 s each on 16 vCPUs (AMD EPYC).", "PBEsol points that relax a cluster, with the search for lower states (first steps chosen on PET-MAD-S v1.6.0, corrected to them), in the DFT code (81 atoms): 1,491 s on 16 vCPUs (Intel Xeon).", "r²SCAN+rVV10 single point of a clean slab, with the search for lower states, in the DFT code (80 atoms): 384 s on 16 vCPUs (AMD EPYC).", "r²SCAN+rVV10 states of a free atom in the DFT code (1 atoms): 49 s on 8 vCPUs (AMD EPYC).", "RPBE single point of a clean slab, with the search for lower states, in the DFT code (80 atoms): 235 s on 16 vCPUs (AMD EPYC).", "RPBE states of a free atom in the DFT code (1 atoms): 17 s on 8 vCPUs (AMD EPYC).", "PBEsol single point of a clean slab, with the search for lower states, in the DFT code (80 atoms): 212 s on 16 vCPUs (AMD EPYC).", "PBEsol states of a free atom in the DFT code (1 atoms): 16 s on 8 vCPUs (AMD EPYC)."]}